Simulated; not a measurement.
{"material": "P-6m2 WC(10-11) on Pbca ZnAs(010)", "family": "metals on semiconductors and insulators", "design": {"substrate": "ZnAs", "film": "WC", "fit": 1}, "method": "One abrupt interface between two stoichiometric slabs in vacuum, at 0 K, with the film strained to the substrate. Indices are on the axes of each space group's standard setting. Each crystal was relaxed beforehand in r²SCAN+rVV10 in VASP. The learned potential PET-MAD ranked its faces and endings, and with D3 chose the arrangement, and but for magnetic metals and some other magnets set the film's thinning and inner displacements and each slab's far face, which DFT holds as they are. r²SCAN+rVV10 in our DFT code (PAW, 480 eV, dipole correction) relaxed up to 6 Å on each side of the interface, and the same atoms of each slab alone, for up to three pairs of endings. The values are those of the pair with the highest work of separation less the cost of its two cuts, which is the potential's. Band edges are those of the unstrained bulk crystals in HSE06, plus any spin–orbit shift, lined up by the atoms' potentials in each slab's middle, and followed to the interface along any field there. The spin–orbit shifts of ZnAs are from r²SCAN in VASP.", "check_against_measurements": {"summary": "The barriers were compared with published measurements on 249 pairs, whatever face was measured and with a pair's two barriers related by its measured gap, and were 0.45 eV off for electrons and 0.53 for holes (root mean square), with the largest misses on wide gaps. Their differences between two substrates under one metal beat predicting none, though for electrons only narrowly without the gaps of over 5 eV, but those between two metals on one substrate didn't: they were 0.44 eV off against 0.38, though 70% of those measured at 0.2 eV or more had the right sign. The works were compared with those of 62 pairs, mostly from liquid drops on ceramics or glass and then raised by 28% (the median by which the solid metals' calculated surface energies exceed their liquids' measured surface tensions), and were 0.76 J/m² too high on average, most of all on nitrides, SiC and diamond, and their differences were worse than predicting none (1.04 against 0.54 J/m²). The dipole is unchecked. Where two metals' barriers were calculated to differ by 0.65 eV or more, the measured difference was typically a third of that, so a ranking of metals is the calculation's, and may not hold in real contacts. The 25 electron barriers that were calculated at 0.6 eV or less, with 1.5 eV or more for holes, were 0.5 eV too low on average. About a fifth of the library was added after this comparison: most of its magnets, ordered alloys and semimetals, every crystal of over 24 atoms, and those with Pr, Nd or a noble gas. Eleven electron barriers with those metals, seven of them Cr's, were then 0.77 eV off, or 0.43 without Cr on BN, which was 2.2 eV too low. Three more were stopped unfinished.", "properties": {"electron barrier": {"bar": "missed, with an error in a change of substrate of 0.63 eV, against a bar of 0.40 and 1.31 for predicting no change", "least_change_taken_as_resolved": "0.65 eV"}, "hole barrier": {"bar": "missed, with an error in a change of substrate of 0.80 eV, against a bar of 0.40 and 1.71 for predicting no change", "least_change_taken_as_resolved": "0.8 eV"}}, "failed": {"a barrier's change between two metals on one substrate": "an error of 0.44 eV, against a bar of 0.40 and 0.38 for predicting no change", "work of separation": "an error in a change of 1.04 J/m², against a bar of 0.45 and 0.54 for predicting no change"}}, "known_limit": "Against measurements of liquid metals on crystals with a gap, this method's works of separation did worse than predicting no change. They are those of ideal, clean faces, and can be many times the measured ones, above all on diamond, SiC and nitrides.", "warnings": ["Nothing tests how far the two crystals would react in time, or whether this interface could be grown. Other faces, endings or oxygen contents can give very different values."], "caution": "Some of these results are doubtful; see the notes after them.", "substrate": {"formula": "ZnAs", "space_group": "Pbca", "lattice_lengths_A": [5.661, 7.215, 7.531], "face": "(010)", "cells_in_the_ending": 1, "outer_planes_before_relaxing": "Zn₂, As₂ at 0.3 Å, As₂ at 1.4 Å, Zn₂ at 1.7 Å", "on_the_relaxed_bare_face": "each element's outermost atom lies at a depth of 0.0 Å for As and 0.7 Å for Zn", "hse06_gap_eV": 0.91, "r2scan_rvv10_gap_without_spin_orbit_coupling_eV": 0.78, "spin_orbit_coupling_included": true, "bare_ionisation_energy_eV": 4.87, "bare_electron_affinity_eV": 3.96}, "film": {"formula": "WC", "space_group": "P-6m2", "lattice_lengths_A": [2.905, 2.905, 2.833], "face": "(10-11)", "cells_in_the_ending": 1, "outer_planes_before_relaxing": "W, C at 0.3 Å, W at 1.9 Å, C at 2.2 Å", "on_the_relaxed_bare_face": "each element's outermost atom lies at a depth of 0.0 Å for W and 0.2 Å for C", "note": "The lattice lengths are the unstrained crystal's, and the bare levels the strained film's.", "bare_work_function_eV": 4.28}, "fit": "4 cells of WC(10-11) on 1 of ZnAs(010), with [1-210] along [100], in 42.6 Å² and 112 atoms; the film is strained by −0.6% and −2.6% in the plane and +1.0% along its normal", "values": {"electron_barrier_eV": 0.75, "hole_barrier_eV": 0.16, "work_of_separation_J_per_m2": 2.17, "shortest_distance_across_A": 2.35, "interface_dipole_eV": -0.43}, "standard_errors": {}, "definitions": {"electron_barrier_eV": "The substrate's conduction edge less the Fermi level.", "hole_barrier_eV": "The Fermi level less the substrate's valence edge.", "work_of_separation_J_per_m2": "The energy to part the interface into two relaxed slabs, with the film still strained.", "shortest_distance_across_A": "The shortest distance between an atom of the substrate and one of the film.", "interface_dipole_eV": "How far joining raises the film's levels against the substrate's, from where a common vacuum level puts them."}, "search": ["the learned potential PET-MAD, with D3's dispersion, relaxed 32 placings, and has a work of separation of 2.44 J/m² for this one", "ZnAs ends, before relaxing and in one cell of its face, in Zn₂, As₂ at 0.3 Å, As₂ at 1.4 Å, Zn₂ at 1.7 Å", "WC ends, before relaxing and in one cell of its face, in W, C at 0.3 Å, W at 1.9 Å, C at 2.2 Å"], "other_endings": [], "bonding": "shortest distance across 2.35 Å (C–Zn, the film's atom first); contacts within 1.17 times their covalent radii and 0.7 Å of both atoms' shortest: W–Zn 11.7 per nm² at 2.67–2.80 Å, W–As 7.0 per nm² at 2.68–2.71 Å", "structure": {"cell_A": [[5.661, 0.0, 0.0], [0.0, 7.531, 0.0], [0.0, 0.0, 50.4]], "symbols": "Zn Zn As As As As Zn Zn Zn Zn As As As As Zn Zn Zn Zn As As As As Zn Zn Zn Zn As As As As Zn Zn Zn Zn As As As As Zn Zn Zn Zn As As As As Zn Zn Zn Zn As As As As Zn Zn C W C W C W C W C W C W C W C W C W C W C W C W C W C W C W C W C W C W C W C W C W C W C W C W C W C W C W C W", "substrate_atoms": 56, "positions_from_the_learned_potential_A": [[0.41, 6.59, 7.43], [3.24, 4.71, 7.44], [2.03, 0.74, 6.75], [4.86, 3.02, 6.75], [3.62, 6.97, 8.09], [0.79, 4.32, 8.09], [5.6, 1.32, 8.38], [2.77, 2.43, 8.38], [2.65, 6.54, 10.32], [5.48, 4.75, 10.32], [0.79, 0.77, 10.62], [3.62, 3.0, 10.63], [4.88, 6.77, 11.67], [2.05, 4.53, 11.67], [3.05, 1.0, 11.97], [0.22, 2.76, 11.97], [0.22, 6.53, 13.9], [3.05, 4.77, 13.9], [2.05, 0.76, 14.21], [4.88, 3.0, 14.21], [3.61, 6.77, 15.27], [0.78, 4.53, 15.27], [5.44, 1.0, 15.58], [2.61, 2.76, 15.58], [2.61, 6.53, 17.51], [5.44, 4.77, 17.51], [0.78, 0.76, 17.81], [3.61, 3.0, 17.81], [4.88, 6.77, 18.88], [2.05, 4.53, 18.88], [3.05, 1.0, 19.18], [0.22, 2.76, 19.18], [0.22, 6.53, 21.12], [3.05, 4.77, 21.12], [2.05, 0.76, 21.42], [4.88, 3.0, 21.42], [3.61, 6.77, 22.49], [0.78, 4.53, 22.49], [5.44, 1.0, 22.79], [2.61, 2.76, 22.79], [2.61, 6.53, 24.73], [5.44, 4.77, 24.73], [0.78, 0.76, 25.03], [3.61, 3.0, 25.03], [4.89, 6.78, 26.16], [2.04, 4.55, 26.04], [3.08, 0.99, 26.37], [0.27, 2.78, 26.27], [0.03, 6.83, 28.59], [2.85, 4.66, 28.34], [2.04, 0.7, 28.61], [4.77, 3.14, 28.35], [3.46, 6.66, 29.84], [0.67, 4.57, 29.52], [4.85, 1.88, 30.36], [2.21, 2.61, 29.97], [3.48, 6.55, 43.65], [4.9, 4.98, 43.36], [3.49, 4.46, 41.79], [3.49, 6.61, 41.5], [4.9, 6.11, 39.88], [3.49, 4.5, 39.58], [4.9, 4.0, 37.98], [4.9, 6.16, 37.67], [3.49, 5.65, 36.08], [4.9, 4.04, 35.77], [4.9, 7.31, 34.17], [3.48, 5.7, 33.86], [4.89, 5.2, 32.31], [0.66, 3.61, 31.96], [2.07, 2.79, 43.65], [3.49, 1.21, 43.36], [2.07, 0.7, 41.79], [2.07, 2.85, 41.5], [3.48, 2.35, 39.88], [2.07, 0.74, 39.58], [3.49, 0.24, 37.98], [3.49, 2.39, 37.67], [2.07, 1.88, 36.07], [3.49, 0.28, 35.76], [3.48, 3.53, 34.18], [2.07, 1.92, 33.83], [3.5, 1.42, 32.26], [4.93, 7.3, 31.99], [0.65, 6.55, 43.65], [2.07, 4.98, 43.36], [0.66, 4.46, 41.79], [0.66, 6.61, 41.5], [2.07, 6.11, 39.88], [0.66, 4.5, 39.58], [2.07, 4.0, 37.98], [2.07, 6.16, 37.67], [0.66, 5.66, 36.08], [2.07, 4.04, 35.77], [2.08, 7.31, 34.15], [0.66, 5.69, 33.85], [2.08, 5.2, 32.32], [3.52, 3.61, 32.05], [4.9, 2.79, 43.65], [0.66, 1.21, 43.36], [4.9, 0.7, 41.79], [4.9, 2.85, 41.5], [0.65, 2.35, 39.88], [4.9, 0.74, 39.58], [0.66, 0.24, 37.98], [0.66, 2.39, 37.67], [4.9, 1.88, 36.07], [0.66, 0.28, 35.76], [0.66, 3.53, 34.19], [4.91, 1.92, 33.85], [0.64, 1.44, 32.25], [2.04, 7.32, 31.96]], "relaxed_positions_A": [[0.41, 6.59, 7.43], [3.24, 4.71, 7.44], [2.03, 0.74, 6.75], [4.86, 3.02, 6.75], [3.62, 6.97, 8.09], [0.79, 4.32, 8.09], [5.6, 1.32, 8.38], [2.77, 2.43, 8.38], [2.65, 6.54, 10.32], [5.48, 4.75, 10.32], [0.79, 0.77, 10.62], [3.62, 3.0, 10.63], [4.88, 6.77, 11.67], [2.05, 4.53, 11.67], [3.05, 1.0, 11.97], [0.22, 2.76, 11.97], [0.22, 6.53, 13.9], [3.05, 4.77, 13.9], [2.05, 0.76, 14.21], [4.88, 3.0, 14.21], [3.61, 6.77, 15.27], [0.78, 4.53, 15.27], [5.44, 1.0, 15.58], [2.61, 2.76, 15.58], [2.61, 6.53, 17.51], [5.44, 4.77, 17.51], [0.78, 0.76, 17.81], [3.61, 3.0, 17.81], [4.88, 6.77, 18.88], [2.05, 4.53, 18.88], [3.05, 1.0, 19.18], [0.22, 2.76, 19.18], [0.22, 6.53, 21.12], [3.05, 4.77, 21.12], [2.05, 0.76, 21.42], [4.88, 3.0, 21.42], [3.61, 6.77, 22.49], [0.78, 4.53, 22.49], [5.44, 1.0, 22.79], [2.61, 2.76, 22.79], [2.61, 6.53, 24.73], [5.44, 4.77, 24.73], [0.78, 0.76, 25.03], [3.61, 3.0, 25.03], [4.89, 6.78, 26.16], [2.04, 4.55, 26.04], [3.07, 0.99, 26.41], [0.25, 2.77, 26.29], [0.07, 6.8, 28.55], [2.85, 4.67, 28.35], [2.02, 0.7, 28.65], [4.75, 3.12, 28.39], [3.54, 6.7, 29.83], [0.68, 4.57, 29.52], [4.87, 1.9, 30.43], [2.23, 2.64, 30.01], [3.51, 6.53, 43.67], [4.93, 4.96, 43.38], [3.52, 4.44, 41.81], [3.52, 6.59, 41.52], [4.93, 6.09, 39.9], [3.52, 4.48, 39.6], [4.93, 3.98, 38.0], [4.93, 6.14, 37.69], [3.51, 5.64, 36.1], [4.93, 4.03, 35.8], [4.94, 7.31, 34.21], [3.51, 5.7, 33.91], [4.92, 5.2, 32.36], [0.7, 3.64, 32.03], [2.1, 2.77, 43.67], [3.52, 1.19, 43.38], [2.1, 0.68, 41.81], [2.1, 2.83, 41.52], [3.52, 2.33, 39.9], [2.1, 0.72, 39.6], [3.52, 0.22, 38.0], [3.52, 2.37, 37.69], [2.1, 1.88, 36.09], [3.52, 0.27, 35.8], [3.51, 3.53, 34.2], [2.09, 1.92, 33.87], [3.55, 1.41, 32.31], [4.95, 7.31, 32.05], [0.68, 6.53, 43.67], [2.1, 4.96, 43.38], [0.69, 4.44, 41.81], [0.69, 6.59, 41.52], [2.1, 6.09, 39.9], [0.69, 4.48, 39.6], [2.1, 3.98, 38.0], [2.1, 6.14, 37.69], [0.69, 5.64, 36.1], [2.1, 4.03, 35.8], [2.1, 7.31, 34.18], [0.69, 5.69, 33.91], [2.11, 5.23, 32.35], [3.55, 3.62, 32.11], [4.93, 2.77, 43.67], [0.69, 1.19, 43.38], [4.93, 0.68, 41.81], [4.93, 2.83, 41.52], [0.68, 2.33, 39.9], [4.93, 0.72, 39.6], [0.69, 0.22, 38.0], [0.69, 2.37, 37.69], [4.93, 1.87, 36.1], [0.69, 0.27, 35.8], [0.69, 3.54, 34.21], [4.94, 1.92, 33.89], [0.66, 1.43, 32.3], [2.05, 7.33, 32.01]], "largest_force_eV_per_A": 0.041}, "notes_on_the_results": {"warnings": ["The comparison with measurements had no search of the whole zone, and took every spin–orbit shift from r²SCAN, so it doesn't test how the edges of ZnAs are found here."]}, "run_times": ["structure search with the learned potential PET-MAD and D3 (112 atoms): 151 s on 16 vCPUs (AMD EPYC).", "r²SCAN+rVV10 potentials and edges of a bulk crystal in our DFT code (16 atoms): 7 s on 16 vCPUs (AMD EPYC).", "HSE06 band edges of a bulk crystal in our DFT code (16 atoms): 13 s on 16 vCPUs (AMD EPYC).", "r²SCAN+rVV10 relaxation of a slab in our DFT code, 3 runs (56 to 112 atoms): 54 to 816 s each on 16 vCPUs (AMD EPYC).", "r²SCAN+rVV10 single point of a slab in our DFT code, 3 runs (56 to 112 atoms): 55 to 415 s each on 16 vCPUs (AMD EPYC, Intel Xeon).", "HSE06 band edges of ZnAs, at listed points and over the zone, in our DFT code (16 atoms): 15 s on 16 vCPUs (AMD EPYC)."]}